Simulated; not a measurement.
{"title": "Diffusion of F through hexagonal NbN, as an interstitial", "series": ["F in conducting nitrides, between the sites", "Light impurities in hexagonal NbN, between the sites"], "method": "Plane-wave PAW DFT in VASP 6.6.1, in a neutral periodic cell of the ideal crystal, of fixed size, with no spin–orbit coupling. The supercells have no spin, though PBEsol tested the guest's main structures for a moment. The learned potentials PET-OMat-S 1.0 and PET-MAD-S 1.6 proposed structures and shaped the optimiser's steps, and give none of the values. r²SCAN relaxed them with quicker settings: a coarse 2×2×2 k-mesh, a smearing of 0.2 eV, a cutoff of 400 eV, and softer PAW datasets, some with fewer semicore shells. Those also gave the guest's force constants, by central differences with the host held still. Its final energies are single points at 500 eV, with the recommended or harder datasets, on a 5×5×5 mesh in the coarse mesh's density (Harris's energy), extrapolated from a smearing of 0.1 eV to none. For those each structure was given any symmetry that it had within 0.1 Å, and stretched to those datasets' lattice, which was relaxed at 800 eV. r²SCAN+rVV10, PBEsol and RPBE gave single points at those structures on the coarse mesh, stretched to each one's own lattice (for r²SCAN+rVV10 only to first order, by the pressure), and take r²SCAN's correction for the mesh and its force constants. Each relaxed its own gases and elements.", "search": "Between them the potentials found 9 forms and tried 38 paths. r²SCAN's runs on those that could matter numbered 9 for single points, 1 for relaxations and 3 for searches for saddles. Each new saddle that converged was followed down to its ends. Twenty random cases were searched again, harder and from another seed but with the same potentials. They gave no path that was over 0.02 eV (1%) lower. The guest may push out a host atom that stays near, but the crystal has no other defect. In a real film, grain boundaries are often much faster than the lattice.", "definitions": "A migration barrier is the highest saddle of the lowest path found on which the guest can travel without end in those directions, over its lowest form. Directions are on the conventional cell's three axes. The diffusivity is a lone interstitial's, from harmonic transition-state theory for each hop found, summed over the crystal's network of them. It counts only the guest's own vibrations, and leaves out the host's, tunnelling, recrossing, expansion, melting and changes of phase. The theory fails where a barrier is under a few kT, and an error of 0.1 eV is 0.75 decades at 400 °C. The activation energy and D₀ are those of the tangent to ln D against 1/kT. The permeability is the interstitials' steady flux times a film's thickness, with 1 bar of each named gas on one side and no guest on the other. It assumes a dilute solution, surfaces in equilibrium with the gases, and that no compound of the guest forms, so under a reactive gas it's only a coefficient, to be scaled down to the guest's real activity. A relaxation volume is the defect's swelling of the crystal at a fixed shape: the rise in the cell's pressure times its volume, over the bulk modulus for an even scaling of the perfect crystal. A free crystal's can differ much where the crystal is anisotropic or its atoms shift under pressure, and a small one even in sign. The strain energy is roughly what the even swelling would release, and hasn't been taken off.", "known_errors": "We found no sound measurement for this sort of guest and host, so these values are unchecked. In tests, a still finer mesh moved barriers by up to 0.04 eV (3%) in eight cases, harder datasets at 600 eV by up to 0.01 eV (1%) in six, and a self-consistent density by as much in five. The fine mesh's own correction can be 0.2 eV (about 10%), so the path that the coarse one chose may not be quite the lowest. The cell's size wasn't tested. Relaxation volumes come from the coarse mesh, and were up to 12% off for five interstitials, and probably about 20% for copper's vacancy, though one doubtful test gave 50%. A hop that seemed to lie well under the highest had only one single point, which can miss its top.", "host": {"name": "hexagonal NbN", "structure": "WC type", "space_group": "P-6m2 (187)", "r²SCAN lattice constants, Å": [2.952, 2.952, 2.875], "r²SCAN bulk modulus, under a uniform stretch with no relaxation, GPa": 333, "supercell": "128 sites, about 12 Å or more from their images", "formation energy, eV per atom": {"r²SCAN": -1.34, "r²SCAN+rVV10": -1.41, "PBEsol": -1.35, "RPBE": -0.97}, "r²SCAN mean Bader charges, e": {"Nb": 1.58, "N": -1.58}}, "traps": "In r²SCAN, the N vacancy binds this guest by 3.84 eV. In r²SCAN, the Nb vacancy binds this guest by 2.74 eV. Such traps lower the effective diffusivity, but not the steady permeation by interstitials.", "values": {"migration barrier along [0 0 1], eV": {"static": {"r²SCAN": 3.11, "r²SCAN+rVV10": 3.08, "PBEsol": 2.62, "RPBE": 2.74}, "with zero-point energies": {"r²SCAN": 3.07, "r²SCAN+rVV10": 3.04, "PBEsol": 2.59, "RPBE": 2.7}}, "migration barrier in all three dimensions, eV": {"static": {"r²SCAN": 4.41, "r²SCAN+rVV10": 4.43, "PBEsol": 3.96, "RPBE": 3.89}, "with zero-point energies": {"r²SCAN": 4.37, "r²SCAN+rVV10": 4.38, "PBEsol": 3.92, "RPBE": 3.84}}, "agreement": "r²SCAN, r²SCAN+rVV10, PBEsol and RPBE put the lowest static barrier from 2.62 to 3.11 eV, a spread of 16% of r²SCAN's value.", "diffusivity in the fastest direction": {"direction, in r²SCAN at 400 °C": "along [0 0 1]", "log₁₀ D, with D in m²/s": {"100 °C": {"r²SCAN": -47.8, "r²SCAN+rVV10": -47.4, "PBEsol": -41.3, "RPBE": -42.8}, "400 °C": {"r²SCAN": -29.2, "r²SCAN+rVV10": -29.0, "PBEsol": -25.6, "RPBE": -26.4}, "800 °C": {"r²SCAN": -20.5, "r²SCAN+rVV10": -20.4, "PBEsol": -18.3, "RPBE": -18.8}}, "activation energy at 400 °C, eV": {"r²SCAN": 3.1, "r²SCAN+rVV10": 3.07, "PBEsol": 2.61, "RPBE": 2.73}, "log₁₀ D₀ at 400 °C, with D₀ in m²/s": {"r²SCAN": -6.0, "r²SCAN+rVV10": -6.0, "PBEsol": -6.0, "RPBE": -6.0}}, "diffusivity in the slowest direction": {"direction, in r²SCAN at 400 °C": "within the (0 0 1) plane", "log₁₀ D, with D in m²/s": {"100 °C": {"r²SCAN": -65.0, "r²SCAN+rVV10": -65.3, "PBEsol": -59.0, "RPBE": -58.0}, "400 °C": {"r²SCAN": -38.6, "r²SCAN+rVV10": -38.7, "PBEsol": -35.2, "RPBE": -34.7}, "800 °C": {"r²SCAN": -26.3, "r²SCAN+rVV10": -26.4, "PBEsol": -24.2, "RPBE": -23.9}}, "activation energy at 400 °C, eV": {"r²SCAN": 4.4, "r²SCAN+rVV10": 4.41, "PBEsol": 3.95, "RPBE": 3.88}, "log₁₀ D₀ at 400 °C, with D₀ in m²/s": {"r²SCAN": -5.7, "r²SCAN+rVV10": -5.7, "PBEsol": -5.7, "RPBE": -5.7}}, "log₁₀ of the permeability in the fastest direction, in atoms m⁻¹ s⁻¹": {"under F₂": {"100 °C": {"r²SCAN": -30.3, "r²SCAN+rVV10": -29.0, "PBEsol": -30.8, "RPBE": -35.2}, "400 °C": {"r²SCAN": -8.9, "r²SCAN+rVV10": -8.1, "PBEsol": -9.2, "RPBE": -11.6}, "800 °C": {"r²SCAN": 1.1, "r²SCAN+rVV10": 1.6, "PBEsol": 0.9, "RPBE": -0.6}}, "under HF and H₂": {"100 °C": {"r²SCAN": -67.7, "r²SCAN+rVV10": -66.3, "PBEsol": -67.9, "RPBE": -70.9}, "400 °C": {"r²SCAN": -29.8, "r²SCAN+rVV10": -29.0, "PBEsol": -29.9, "RPBE": -31.6}, "800 °C": {"r²SCAN": -12.1, "r²SCAN+rVV10": -11.6, "PBEsol": -12.2, "RPBE": -13.2}}}}, "the lowest form, in r²SCAN": {"form": "The guest lies 1.72 Å from the nearest site, which is one of Nb.", "guest's nearest atoms' distances, Å": {"Nb": [1.94, 1.94, 1.94], "N": [2.35, 2.35, 2.35, 2.35, 2.35, 2.35]}, "guest's Bader charge, e": -0.72, "guest's Bader volume, Å³": 6.6, "quanta of the guest's vibrations, meV": [37, 93, 93], "relaxation volume, Å³": 10.3, "strain energy of the fixed cell, eV": 0.08, "atoms around the guest (x y z from it, Å)": "Nb -1.68 -0.97 0.00; Nb 1.68 -0.97 0.00; Nb 0.00 1.94 0.00; N -1.57 0.90 1.50; N -1.57 0.90 -1.50; N 1.57 0.90 1.50; N 1.57 0.90 -1.50; N 0.00 -1.81 1.50; N 0.00 -1.81 -1.50; Nb -1.49 -0.86 2.89; Nb -1.49 -0.86 -2.89; Nb 1.49 -0.86 2.89; Nb 1.49 -0.86 -2.89; Nb 0.00 1.72 2.89; Nb 0.00 1.72 -2.89; Nb -2.99 1.72 0.00; Nb 2.99 1.72 0.00; Nb 0.00 -3.45 0.00"}, "the highest saddle for travel along [0 0 1], in r²SCAN": {"on a hop in which": "the guest moves 2.9 Å", "form": "The guest lies 1.72 Å from the nearest site, which is one of N.", "guest's nearest atoms' distances, Å": {"N": [2.04, 2.04, 2.04], "Nb": [2.28, 2.28, 2.28, 2.28, 2.28, 2.28]}, "guest's Bader charge, e": -0.84, "guest's Bader volume, Å³": 6.8, "quanta of the guest's vibrations across the path, meV": [77, 77], "relaxation volume, Å³": 8.6, "strain energy of the fixed cell, eV": 0.05, "atoms around the guest (x y z from it, Å)": "N -1.76 1.02 0.00; N 1.76 1.02 0.00; N 0.00 -2.04 0.00; Nb -1.54 -0.89 1.43; Nb -1.54 -0.89 -1.43; Nb 1.54 -0.89 1.43; Nb 1.54 -0.89 -1.43; Nb 0.00 1.78 1.43; Nb 0.00 1.78 -1.43; N -1.50 0.86 2.87; N -1.50 0.86 -2.87; N 1.50 0.86 2.87; N 1.50 0.86 -2.87; N 0.00 -1.73 2.87; N 0.00 -1.73 -2.87; N 0.00 3.45 0.00; N 2.99 -1.73 0.00; N -2.99 -1.73 0.00"}, "the highest saddle for travel in all three dimensions, in r²SCAN": {"on a hop in which": "the guest moves 1.97 Å and an atom of N moves 1.41 Å", "form": "The guest lies 1.16 Å from the nearest site, which is one of N. Site with no atom of its own within 0.7 Å: N (1.2 Å from the guest). An atom of N (2.0 Å from the guest) lies off the sites, or shares one.", "guest's nearest atoms' distances, Å": {"Nb": [1.97, 2.14, 2.2, 2.53], "N": [1.98, 2.18, 2.34]}, "guest's Bader charge, e": -0.8, "guest's Bader volume, Å³": 7.2, "quanta of the guest's vibrations across the path, meV": [52, 83], "relaxation volume, Å³": 11.6, "strain energy of the fixed cell, eV": 0.1, "atoms around the guest (x y z from it, Å)": "Nb 0.59 1.36 -1.29; N -1.89 0.00 0.58; Nb -1.15 -1.40 -1.14; N 2.11 0.42 0.31; Nb 0.49 1.23 1.75; N 0.42 -2.29 0.31; Nb -1.07 -1.43 1.79; Nb 1.95 -1.35 -1.16; N -1.06 0.37 -2.57; Nb 1.93 -1.35 1.73; N 0.45 2.93 0.28; Nb -2.60 1.21 -1.13; N 1.96 0.38 -2.64; N -1.05 0.37 3.21; N 0.42 -2.20 -2.59; Nb -2.63 1.31 1.80"}, "path": {"about": "These hops can be repeated without end, with any steps between forms that differ by under 0.35 Å, which are taken to have no barrier and aren't listed. Energies here are r²SCAN's with the quicker settings, which can be 0.1 eV or more off, over form A, which is the lowest. A form with no energy wasn't fully relaxed in DFT, and its shape may be a learned potential's.", "forms": {"A": {"energy, eV": 0.0, "form": "The guest lies 1.72 Å from the nearest site, which is one of Nb.", "guest's nearest atoms' distances, Å": {"Nb": [1.94, 1.94, 1.94], "N": [2.35, 2.35, 2.35, 2.35, 2.35, 2.35]}}}, "hops": [{"from": "A", "to": "A", "in which": "the guest moves 2.9 Å", "top, eV": 2.98}]}, "run_times": ["a perfect crystal, relaxed in r²SCAN in VASP, 3 runs (1 to 2 atoms): 56 to 270 s each on 32 vCPUs (AMD EPYC).", "a perfect crystal, relaxed in PBEsol in VASP, 2 runs (1 to 2 atoms): 43 to 106 s each on 32 vCPUs (AMD EPYC).", "a perfect crystal, relaxed in RPBE in VASP, 2 runs (1 to 2 atoms): 41 to 94 s each on 32 vCPUs (AMD EPYC).", "a perfect crystal, relaxed in r²SCAN+rVV10 in VASP, 2 runs (1 to 2 atoms): 102 to 156 s each on 32 vCPUs (AMD EPYC).", "a reference gas, relaxed in r²SCAN in VASP, with its vibrations, 4 runs (2 atoms): 197 to 355 s each on 16 vCPUs (AMD EPYC, Intel Xeon).", "a reference gas, relaxed in PBEsol in VASP, with its vibrations, 4 runs (2 atoms): 131 to 195 s each on 16 vCPUs (AMD EPYC, Intel Xeon).", "a reference gas, relaxed in RPBE in VASP, with its vibrations, 4 runs (2 atoms): 90 to 185 s each on 16 vCPUs (AMD EPYC).", "a reference gas, relaxed in r²SCAN+rVV10 in VASP, with its vibrations, 4 runs (2 atoms): 550 to 1,448 s each on 16 vCPUs (AMD EPYC).", "single points in r²SCAN and r²SCAN+rVV10 in VASP, with Bader charges by critic2, and r²SCAN's levels on the fine mesh, 4 runs (128 to 129 atoms): 3,508 to 13,838 s each on 32 vCPUs (AMD EPYC).", "a PBEsol single point in VASP, on the coarse mesh, 4 runs (128 to 129 atoms): 847 to 1,083 s each on 16 vCPUs (AMD EPYC, Intel Xeon).", "a RPBE single point in VASP, on the coarse mesh, 4 runs (128 to 129 atoms): 1,015 to 2,000 s each on 16 vCPUs (AMD EPYC, Intel Xeon).", "a search for forms and paths with the learned potential PET-OMat-S 1.0, which only proposes structures (129 atoms): 763 s on 8 vCPUs (AMD EPYC).", "a search for forms and paths with the learned potential PET-MAD-S 1.6, which only proposes structures (129 atoms): 1,327 s on 8 vCPUs (AMD EPYC).", "the choice of the next runs, with any further paths from the learned potential PET-OMat-S 1.0, 5 runs: 1 to 29 s each on 4 vCPUs (AMD EPYC, Intel Xeon).", "a r²SCAN single point in VASP, to screen a proposed structure, 9 runs (129 atoms): 634 to 1,149 s each on 16 vCPUs (AMD EPYC, Intel Xeon).", "a r²SCAN relaxation in VASP, with the guest's force constants (129 atoms): 2,458 s on 32 vCPUs (AMD EPYC).", "a r²SCAN search for a saddle in VASP, with the guest's force constants and a descent to its ends, 3 runs (129 atoms): 2,555 to 9,569 s each on 32 vCPUs (AMD EPYC).", "PBEsol single points in VASP, with and without spin, 2 runs (129 atoms): 2,333 to 2,629 s each on 16 vCPUs (AMD EPYC, Intel Xeon)."]}